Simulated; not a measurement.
{"series": "Adsorption of the hydrogen halides on Si₀.₅Ge₀.₅(100)-(2×1), with one Cl on each dimer atom", "what_changes": "the halogen", "about": "These values are gathered from the members' own records, and the series may have further members that aren't given here. A pair of members is compared in the methods that have both. The methods disagree on it if two put it in opposite orders, each by more than any stated margin, and it's otherwise too close to tell if one is within that margin. Signs are counted likewise. A percentage is null where the mean size is within the margin. Agreement between methods doesn't show that they're right.", "quantities": [{"quantity": "adsorption energy, in eV", "methods_and_checks": ["Plane-wave PAW DFT, with one adsorbate in a periodic slab's cell. A learned potential proposed the poses, r²SCAN+rVV10 relaxed the best, and the other functionals took its lowest structure, which they relaxed again on metals and left as it was elsewhere, so another form may be lower in them. Each value is for the lowest structure found in which the adsorbate stays whole, counted from the clean slab and the free adsorbate, and is negative for binding. A member that reacted in every start, or in effect in its lowest structure, is missing. Reactions weren't searched for and no barrier was calculated, so a member with no remark on a lower product may be only metastable too. Members can also differ in their cell, as each one's coverage shows, and unlike surfaces in their slab's thickness and in how fully they're ended."], "members": [{"member": "HF", "note": "0.8 per nm²; hydrogen-bonded, reaching below the outermost atoms; its class is unchecked against measurements", "r²SCAN+rVV10": -0.41, "rev-vdW-DF2": -0.32, "RPBE-D3": -0.19, "HSE06-D3": -0.28, "ωB97M-V": -0.4}, {"member": "HCl", "note": "0.8 per nm²; hydrogen-bonded; its class is unchecked against measurements", "r²SCAN+rVV10": -0.17, "rev-vdW-DF2": -0.14, "RPBE-D3": -0.15, "HSE06-D3": -0.17, "ωB97M-V": -0.16}, {"member": "HBr", "note": "0.8 per nm²; no bond to the surface; its class is unchecked against measurements", "r²SCAN+rVV10": -0.17, "rev-vdW-DF2": -0.14, "RPBE-D3": -0.15, "HSE06-D3": -0.19, "ωB97M-V": -0.17}], "agreement": {"margin": 0.05, "all methods": {"on_each_member's_sign": {"agree": 3, "disagree": 0}, "on_each_pair's_order": {"agree": 0, "disagree": 0, "too_close_to_tell": 3}}, "rev-vdW-DF2 against r²SCAN+rVV10": {"on_each_member's_sign": {"agree": 3, "disagree": 0}, "on_each_pair's_order": {"agree": 2, "disagree": 0, "too_close_to_tell": 1}, "mean_difference": 0.05, "mean_absolute_difference_as_percent_of_the_mean_size": 20.0, "mean_absolute_difference_in_changes_between_members_as_percent_of_their_mean_size": 25.0}, "RPBE-D3 against r²SCAN+rVV10": {"on_each_member's_sign": {"agree": 3, "disagree": 0}, "on_each_pair's_order": {"agree": 0, "disagree": 0, "too_close_to_tell": 3}, "mean_difference": 0.0867, "mean_absolute_difference_as_percent_of_the_mean_size": 34.7, "mean_absolute_difference_in_changes_between_members_as_percent_of_their_mean_size": 83.3}, "HSE06-D3 against r²SCAN+rVV10": {"on_each_member's_sign": {"agree": 3, "disagree": 0}, "on_each_pair's_order": {"agree": 2, "disagree": 0, "too_close_to_tell": 1}, "mean_difference": 0.0367, "mean_absolute_difference_as_percent_of_the_mean_size": 20.0, "mean_absolute_difference_in_changes_between_members_as_percent_of_their_mean_size": 62.5}, "ωB97M-V against r²SCAN+rVV10": {"on_each_member's_sign": {"agree": 3, "disagree": 0}, "on_each_pair's_order": {"agree": 2, "disagree": 0, "too_close_to_tell": 1}, "mean_difference": 0.00667, "mean_absolute_difference_as_percent_of_the_mean_size": 2.7, "mean_absolute_difference_in_changes_between_members_as_percent_of_their_mean_size": 4.2}}}]}